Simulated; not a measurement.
{"reaction": "Rh(cod)Cp + F → Rh(cyclo[CH2CH2CHCHCH2CHCHCH])Cp + HF", "what": "Abstraction in the gas: F takes H from C.", "abbreviations": {"cod": "1,5-cyclooctadiene, C8H12", "Cp": "cyclopentadienyl, C5H5"}, "about": "One reaction of two uncharged molecules in the gas. The first is a precursor for atomic layer or chemical vapour deposition, a fragment of one or the product of its earlier exchanges, and the other a co-reactant, etchant, by-product or radical that it may meet. Such reactions run where doses overlap, and are only analogues of those on a surface. The reaction was listed by rule, so the same pair may react faster in another way, and its molecules may never have been made. Each is taken as a monomer, though some, such as BH3 and many of Al's, dimerise. Formulas show which atoms are joined, and no multiple bonds.", "method": {"program": "PySCF 2.15.1, in Gaussian basis sets with density fitting. Elements beyond Kr have scalar-relativistic core potentials, and lighter ones no relativity.", "search": "The learned potential OrbMol-v2 searched each molecule's shapes, conformers and spins. It sought the path from random guesses with the bonds half made, and by drawing the free molecules together, and followed each saddle down on both sides. Isomers of one complex are taken to interconvert freely.", "structures": "The lowest few forms of each molecule and the lowest path's saddles were relaxed in ωB97X-D3(BJ), in def2-TZVP with def2-SVP on C and H. So were that path's intermediates, and the reactants' complex and the deepest one where the potential binds them by over 34 kJ/mol, in one whole spin. That functional also gave the harmonic vibrations (by finite differences), the dipoles, the Mayer bond orders and the Hirshfeld charges, whose free atoms are spherical, spin-restricted Hartree–Fock ones.", "energies": "Single points on those structures in def2-TZVPD, with no counterpoise correction. ωB97M-V is the main method, and each molecule has the spin that is lowest in it. Open shells are unrestricted, and so is a singlet saddle, pair's complex or molecule with a partly filled d shell, where ωB97X-D3(BJ) finds that lower. Those states were tested for stability only in that functional, from which the others start. The d⁰ molecules of Cr, Ru and Os were tested too, unless a doubt says otherwise, but are taken as open shells only where all four functionals prefer that by 8 kJ/mol or more, since exact exchange favours it. Other singlet molecules are restricted and untested. r²SCAN has no exact exchange, and usually puts barriers too low. Spin–orbit coupling is left out, but for the levels of free O, OH and halogen atoms, which are from separate first-order PBE0 runs in our DFT code.", "thermal_terms": "Ideal gases at 1 bar, of rigid rotors with unscaled harmonic vibrations, each in one conformer. The entropy of modes under about 100 cm⁻¹ is damped by Grimme's formula. All the methods share these terms.", "rates": "Transition-state theory from the free reactants over each saddle, with Eckart's tunnelling. That is in series with their meeting, as hard spheres 5 Å across, and with the products' parting, by detailed balance with such a meeting (or for a single product, with its falling apart at kT/h). They're forward rates, in the limit of high pressure, with any complex in a steady state. An error of 10 kJ/mol changes one eightfold at 300 °C. The shared entropies' error can be tenfold too, and isn't in the spread."}, "known_errors": ["Against measurements on small molecules, ωB97M-V missed three of our five marks. Its reaction enthalpies are off by 7 kJ/mol on average (8%) in 27 cases with no transition metal, which passed, and by 20 (24%) in 14 with one, which missed. Its 16 rates of abstraction are off threefold on average, which passed. Its 12 other rates are off twentyfold, and their changes between like cases by 106%, which missed. The worst are its only two of transition metals: Ti(NMe2)4 with NH3 is ten million times too slow, for no known reason, and Fe(CO)4 with H2, which changes spin, 20,000 times too fast. Its 20 activation energies are off by 7 kJ/mol (42%), which missed. In that order CCSD(T), which lacks that Ti case, is off by 6%, 16%, elevenfold, eightfold and 21%. Four more cases have no calculated rate. Nearly all the rates are of silanes and germanes, and none is of Mo, W, Ru, Rh or Ir, nor of an exchange between centres, a silylation, an addition to an oxo or a transfer of O.", "In 47 random cases with a rate, most of them small, a separate search from other random starts gave one over ten times higher in 1 (2%), by 300,000 times, and over ten times lower in 2.", "DFT refines only the potential's lowest saddle for a stage, unless that fails. "], "molecules": {"Rh(cod)Cp": {"spin": "singlet", "reacting_bonds": ["C–H 1.10 Å, order 0.93"], "charges_e": ["Rh +0.35", "C -0.08"], "dipole_D": 0.19, "symmetry_number": 1}, "F": {"spin": "doublet", "dipole_D": 0.0, "symmetry_number": 1}, "Rh(cyclo[CH2CH2CHCHCH2CHCHCH])Cp": {"spin": "doublet", "charges_e": ["Rh +0.35"], "dipole_D": 0.3, "symmetry_number": 1}, "HF": {"spin": "singlet", "reacting_bonds": ["F–H 0.93 Å, order 0.97"], "charges_e": ["F -0.22"], "dipole_D": 1.9, "symmetry_number": 1}}, "reaction_enthalpy_at_298_K_kJ_mol": {"ωB97M-V": -189.5, "PW6B95-D3(BJ)": -198.5, "PBE0-D3(BJ)": -191.2, "r²SCAN-D4": -203.4, "range": "13.9 kJ/mol, 7% of their mean size", "signs": "agree"}, "of_which_zero_point_kJ_mol": -13.1, "reaction_entropy_at_298_K_J_mol_K": 26.0, "ωB97M-V_reaction_free_energy_at_1_bar_kJ_mol": {"100 °C": -199.2, "200 °C": -202.1, "300 °C": -205.1, "400 °C": -208.1}, "paths": [{"whole_spin": "doublet", "tries": 208, "path": "The lowest found. A lower one may exist.", "stages": [{"saddle_between": "the reactants' complex and the products' complex, by descents on the potential, whose saddle is like this one", "imaginary_mode_cm-1": "1440i", "enthalpy_over_the_free_reactants_at_298_K_kJ_mol": {"ωB97M-V": -135.2, "PW6B95-D3(BJ)": -142.9, "PBE0-D3(BJ)": -134.4, "r²SCAN-D4": -159.6, "range": "25.2 kJ/mol, 18% of their mean size", "signs": "agree"}, "of_which_zero_point_kJ_mol": -12.3, "entropy_at_298_K_J_mol_K": -121.2, "parting": ["C–H 1.30 Å, order 0.57"], "forming": ["F–H 1.25 Å, order 0.37"], "other_bonds_between_the_two": ["Rh–F 2.78 Å, order 0.19"], "charge_on_the_first_reactants_atoms_e": 0.4, "spin_on_them": 0.94, "structure_Å": "Rh 0.00 0.00 0.00; C -0.74 -1.66 -1.25; H -0.03 -2.48 -1.08; C -0.34 -0.65 -2.10; H 0.69 -0.69 -2.48; C -1.23 0.39 -2.77; H -2.22 -0.03 -3.00; H -0.77 0.63 -3.75; C -1.23 1.66 -1.92; H -1.59 2.58 -2.41; H 0.04 1.91 -1.80; C -1.61 1.52 -0.52; H -1.44 2.42 0.08; C -2.14 0.41 0.15; H -2.35 0.56 1.21; C -2.97 -0.69 -0.52; H -3.42 -0.29 -1.44; H -3.81 -0.94 0.15; C -2.16 -1.96 -0.82; H -2.67 -2.58 -1.58; H -2.11 -2.57 0.10; C 1.99 0.67 0.88; H 2.56 1.45 0.37; C 0.92 0.87 1.79; H 0.61 1.83 2.21; C 0.39 -0.42 2.16; H -0.41 -0.61 2.88; C 1.06 -1.40 1.40; H 0.88 -2.47 1.42; C 2.02 -0.72 0.56; H 2.70 -1.19 -0.15; F 1.27 1.90 -1.58"}], "lowest_complexes_found": [{"what": "the products' complex", "enthalpy_over_the_free_reactants_at_298_K_kJ_mol": {"ωB97M-V": -222.6, "PW6B95-D3(BJ)": -230.8, "PBE0-D3(BJ)": -224.4, "r²SCAN-D4": -240.6, "range": "18.0 kJ/mol, 8% of their mean size", "signs": "agree"}, "entropy_at_298_K_J_mol_K": -102.0, "parting": ["C–H 2.61 Å, order 0.00"], "forming": ["F–H 0.95 Å, order 0.90"], "charge_on_the_first_reactants_atoms_e": 0.23, "spin_on_them": 1.0}, {"what": "the reactants' complex", "enthalpy_over_the_free_reactants_at_298_K_kJ_mol": {"ωB97M-V": -203.0, "PW6B95-D3(BJ)": -204.3, "PBE0-D3(BJ)": -188.7, "r²SCAN-D4": -218.6, "range": "29.9 kJ/mol, 15% of their mean size", "signs": "agree"}, "entropy_at_298_K_J_mol_K": -122.8, "parting": ["C–H 1.10 Å, order 0.91"], "forming": ["F–H 2.32 Å, order 0.02"], "other_bonds_between_the_two": ["Rh–F 2.21 Å, order 0.56"], "charge_on_the_first_reactants_atoms_e": 0.44, "spin_on_them": 0.83}]}], "rates": {"°C": [100, 200, 300, 400], "log10_rate_constant_cm3_per_molecule_and_s": {"ωB97M-V": [-9.3, -9.2, -9.2, -9.2], "PW6B95-D3(BJ)": [-9.3, -9.2, -9.2, -9.2], "PBE0-D3(BJ)": [-9.3, -9.2, -9.2, -9.2], "r²SCAN-D4": [-9.3, -9.2, -9.2, -9.2], "range": [0.0, 0.0, 0.0, 0.0]}, "ωB97M-V_log10_chance_per_collision": [0.0, 0.0, 0.0, 0.0], "ωB97M-V_limited_at_300_°C_by": "the reactants' meeting, so this is only a ceiling, and the need to line up can make the real rate far lower", "ωB97M-V_tunnelling_factor_at_the_highest_saddle": [1.0, 1.0, 1.0, 1.0]}, "doubts": ["Some of these results are doubtful; see the notes after them."], "notes_on_the_results": {"doubts": ["Its highest saddle lies below the free reactants in electronic energy, where transition-state theory overstates the rate. No barrier was sought on the way into the complex before it."]}, "run_times": ["search over shapes, conformers and spins, with the learned potential OrbMol-v2, 2 runs (30 to 31 atoms): 213 to 242 s each on 16 vCPUs (AMD EPYC).", "ωB97X-D3(BJ) relaxations and vibrations, and single points in four functionals, in PySCF, 2 runs (30 to 31 atoms): 2,997 to 3,659 s each on 16 vCPUs (AMD EPYC).", "ωB97X-D3(BJ) relaxations and vibrations, and single points in four functionals, in PySCF, 2 runs (1 to 2 atoms): 7 to 10 s each on 4 vCPUs (AMD EPYC, Intel Xeon).", "search over shapes, conformers and spins, with the learned potential OrbMol-v2 (2 atoms): 12 s on 4 vCPUs (AMD EPYC).", "search for a reaction's path, with the learned potential OrbMol-v2, 2 runs (32 atoms): 1,717 to 2,228 s each on 16 vCPUs (AMD EPYC).", "ωB97X-D3(BJ) saddle search and vibrations, and single points in four functionals, in PySCF (32 atoms): 12,158 s on 16 vCPUs (AMD EPYC).", "ωB97X-D3(BJ) relaxation of a complex, its vibrations, and single points in four functionals, in PySCF, 2 runs (32 atoms): 8,012 to 11,821 s each on 16 vCPUs (Intel Xeon)."]}